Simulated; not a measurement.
{"reaction": "GeH4 + Al(C2H5)3 → GeH3CH2CH3 + AlH(C2H5)2", "what": "Exchange of ligands in the gas: H on Ge changes places with C2H5 on the Al of Al(C2H5)3.", "about": "One reaction of two uncharged molecules in the gas. The first is a precursor for atomic layer or chemical vapour deposition, a fragment of one or the product of its earlier exchanges, and the other a co-reactant, etchant, by-product or radical that it may meet. Such reactions run where doses overlap, and are only analogues of those on a surface. The reaction was listed by rule, so the same pair may react faster in another way, and its molecules may never have been made. Each is taken as a monomer, though some, such as BH3 and many of Al's, dimerise. Formulas show which atoms are joined, and no multiple bonds.", "method": {"program": "PySCF 2.15.1, in Gaussian basis sets with density fitting. Elements beyond Kr have scalar-relativistic core potentials, and lighter ones no relativity.", "search": "The learned potential OrbMol-v2 searched each molecule's shapes, conformers and spins. It sought the path from random guesses with the bonds half made, and by drawing the free molecules together, and followed each saddle down on both sides. Isomers of one complex are taken to interconvert freely.", "structures": "The lowest few forms of each molecule and the lowest path's saddles were relaxed in ωB97X-D3(BJ), in def2-TZVP with def2-SVP on C and H. So were that path's intermediates, and the reactants' complex and the deepest one where the potential binds them by over 34 kJ/mol, in one whole spin. That functional also gave the harmonic vibrations (by finite differences), the dipoles, the Mayer bond orders and the Hirshfeld charges, whose free atoms are spherical, spin-restricted Hartree–Fock ones.", "energies": "Single points on those structures in def2-TZVPD, with no counterpoise correction. ωB97M-V is the main method, and each molecule has the spin that is lowest in it. Open shells are unrestricted, and so is a singlet saddle, pair's complex or molecule with a partly filled d shell, where ωB97X-D3(BJ) finds that lower. Those states were tested for stability only in that functional, from which the others start. The d⁰ molecules of Cr, Ru and Os were tested too, unless a doubt says otherwise, but are taken as open shells only where all four functionals prefer that by 8 kJ/mol or more, since exact exchange favours it. Other singlet molecules are restricted and untested. r²SCAN has no exact exchange, and usually puts barriers too low. Spin–orbit coupling is left out, but for the levels of free O, OH and halogen atoms, which are from separate first-order PBE0 runs in our DFT code.", "CCSD(T)": "On restricted Hartree–Fock orbitals with a frozen core, in def2-TZVPP, plus MP2's change on going to def2-QZVPP. It isn't extrapolated to a complete basis. Transition metals' outer s and p shells, and the d shells of Ga to Br and In to I, are correlated in these valence bases with no counterpoise correction, which overbinds their saddles and complexes (by up to 26 kJ/mol, or 39%, in a few tests in MP2).", "thermal_terms": "Ideal gases at 1 bar, of rigid rotors with unscaled harmonic vibrations, each in one conformer. The entropy of modes under about 100 cm⁻¹ is damped by Grimme's formula. All the methods share these terms.", "rates": "Transition-state theory from the free reactants over each saddle, with Eckart's tunnelling. That is in series with their meeting, as hard spheres 5 Å across, and with the products' parting, by detailed balance with such a meeting (or for a single product, with its falling apart at kT/h). They're forward rates, in the limit of high pressure, with any complex in a steady state. An error of 10 kJ/mol changes one eightfold at 300 °C. The shared entropies' error can be tenfold too, and isn't in the spread."}, "known_errors": ["Against measurements on small molecules, ωB97M-V missed three of our five marks. Its reaction enthalpies are off by 7 kJ/mol on average (8%) in 27 cases with no transition metal, which passed, and by 20 (24%) in 14 with one, which missed. Its 16 rates of abstraction are off threefold on average, which passed. Its 12 other rates are off twentyfold, and their changes between like cases by 106%, which missed. The worst are its only two of transition metals: Ti(NMe2)4 with NH3 is ten million times too slow, for no known reason, and Fe(CO)4 with H2, which changes spin, 20,000 times too fast. Its 20 activation energies are off by 7 kJ/mol (42%), which missed. In that order CCSD(T), which lacks that Ti case, is off by 6%, 16%, elevenfold, eightfold and 21%. Four more cases have no calculated rate. Nearly all the rates are of silanes and germanes, and none is of Mo, W, Ru, Rh or Ir, nor of an exchange between centres, a silylation, an addition to an oxo or a transfer of O.", "In 47 random cases with a rate, most of them small, a separate search from other random starts gave one over ten times higher in 1 (2%), by 300,000 times, and over ten times lower in 2.", "DFT refines only the potential's lowest saddle for a stage, unless that fails. "], "molecules": {"GeH4": {"spin": "singlet", "reacting_bonds": ["Ge–H 1.53 Å, order 0.96"], "charges_e": ["Ge +0.24"], "dipole_D": 0.0, "symmetry_number": 12}, "Al(C2H5)3": {"spin": "singlet", "reacting_bonds": ["Al–C 1.96 Å, order 1.03"], "charges_e": ["Al +0.57"], "dipole_D": 0.0, "symmetry_number": 3}, "GeH3CH2CH3": {"spin": "singlet", "reacting_bonds": ["Ge–C 1.95 Å, order 1.02"], "charges_e": ["Ge +0.27"], "dipole_D": 0.81, "symmetry_number": 1}, "AlH(C2H5)2": {"spin": "singlet", "reacting_bonds": ["Al–H 1.60 Å, order 0.95"], "charges_e": ["Al +0.54"], "dipole_D": 0.71, "symmetry_number": 1}}, "reaction_enthalpy_at_298_K_kJ_mol": {"ωB97M-V": 9.1, "PW6B95-D3(BJ)": 9.0, "PBE0-D3(BJ)": 8.7, "r²SCAN-D4": 10.7, "CCSD(T)": 5.2, "range": "5.5 kJ/mol, 64% of their mean size", "signs": "agree"}, "of_which_zero_point_kJ_mol": 2.4, "reaction_entropy_at_298_K_J_mol_K": 30.7, "ωB97M-V_reaction_free_energy_at_1_bar_kJ_mol": {"100 °C": -2.9, "200 °C": -6.8, "300 °C": -10.9, "400 °C": -15.0}, "paths": [{"whole_spin": "singlet", "tries": 208, "path": "The lowest found. A lower one may exist.", "stages": [{"saddle_between": "the reactants' complex and the products' complex, by descents on the potential, whose saddle is like this one", "imaginary_mode_cm-1": "348i", "enthalpy_over_the_free_reactants_at_298_K_kJ_mol": {"ωB97M-V": 104.5, "PW6B95-D3(BJ)": 91.1, "PBE0-D3(BJ)": 89.4, "r²SCAN-D4": 90.6, "range": "15.1 kJ/mol, 16% of their mean size", "signs": "agree"}, "of_which_zero_point_kJ_mol": 12.3, "entropy_at_298_K_J_mol_K": -172.1, "parting": ["Ge–H 1.82 Å, order 0.36", "Al–C 2.13 Å, order 0.60"], "forming": ["Ge–C 2.34 Å, order 0.46", "Al–H 1.66 Å, order 0.53"], "other_bonds_between_the_two": ["Ge–Al 2.69 Å, order 0.32"], "charge_on_the_first_reactants_atoms_e": 0.0, "structure_Å": "Ge 0.00 0.00 0.00; H 0.82 -0.70 1.09; H -1.40 0.33 0.59; H 1.49 0.21 -1.03; H -0.38 -0.95 -1.17; Al 1.71 1.86 -0.93; C 0.19 2.28 0.51; H 0.12 1.90 1.54; H 0.98 3.06 0.63; C -1.09 3.00 0.09; H -1.39 3.75 0.84; H -0.97 3.52 -0.87; H -1.93 2.29 -0.01; C 3.43 2.14 -0.05; H 4.24 1.82 -0.72; H 3.59 3.22 0.10; C 3.56 1.40 1.30; H 2.78 1.72 2.01; H 4.53 1.58 1.79; H 3.45 0.31 1.17; C 1.08 2.62 -2.62; H 1.92 2.63 -3.34; H 0.81 3.69 -2.48; C -0.10 1.85 -3.23; H -0.96 1.80 -2.53; H 0.17 0.81 -3.46; H -0.48 2.30 -4.16"}]}], "rates": {"°C": [100, 200, 300, 400], "log10_rate_constant_cm3_per_molecule_and_s": {"ωB97M-V": [-29.9, -26.6, -24.4, -22.8], "PW6B95-D3(BJ)": [-28.0, -25.1, -23.1, -21.7], "PBE0-D3(BJ)": [-27.8, -24.9, -23.0, -21.6], "r²SCAN-D4": [-28.0, -25.0, -23.1, -21.7], "range": [2.1, 1.7, 1.4, 1.2]}, "ωB97M-V_log10_chance_per_collision": [-20.4, -17.1, -15.0, -13.4], "ωB97M-V_limited_at_300_°C_by": "a saddle", "ωB97M-V_tunnelling_factor_at_the_highest_saddle": [1.1, 1.0, 1.0, 1.0]}, "run_times": ["search over shapes, conformers and spins, with the learned potential OrbMol-v2, 4 runs (5 to 22 atoms): 10 to 98 s each on 4 vCPUs (AMD EPYC, Intel Xeon).", "ωB97X-D3(BJ) relaxations and vibrations, and single points in four functionals, in PySCF, 3 runs (5 to 16 atoms): 24 to 481 s each on 4 vCPUs (AMD EPYC, Intel Xeon).", "ωB97X-D3(BJ) relaxations and vibrations, and single points in four functionals, in PySCF (22 atoms): 856 s on 8 vCPUs (AMD EPYC).", "search for a reaction's path, with the learned potential OrbMol-v2, 2 runs (27 atoms): 1,115 to 1,334 s each on 16 vCPUs (AMD EPYC).", "ωB97X-D3(BJ) saddle search and vibrations, and single points in four functionals, in PySCF (27 atoms): 2,370 s on 8 vCPUs (AMD EPYC).", "CCSD(T) in a triple-zeta basis, and MP2 in that and a quadruple-zeta one, in PySCF (5 atoms): 44 s on 4 vCPUs (AMD EPYC).", "CCSD(T) in a triple-zeta basis, and MP2 in that and a quadruple-zeta one, in PySCF (22 atoms): 1,993 s on 32 vCPUs (AMD EPYC).", "CCSD(T) in a triple-zeta basis, and MP2 in that and a quadruple-zeta one, in PySCF (11 atoms): 237 s on 8 vCPUs (Intel Xeon).", "CCSD(T) in a triple-zeta basis, and MP2 in that and a quadruple-zeta one, in PySCF (16 atoms): 647 s on 16 vCPUs (AMD EPYC)."]}